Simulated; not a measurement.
{"material": "R3m MoS₂(0001) on I-42d ZnSnAs₂(110)", "family": "junctions of semiconductors and insulators", "design": {"substrate": "ZnSnAs2", "film": "MoS2 R3m", "fit": 1}, "method": "One abrupt interface between two stoichiometric slabs in vacuum, at 0 K, with the film strained to the substrate. Indices are on the axes of each space group's standard setting. Each crystal was relaxed beforehand in r²SCAN+rVV10 in VASP. The learned potential PET-MAD ranked its faces and endings, and with D3 chose the arrangement, and but for magnetic metals and some other magnets set the film's thinning and inner displacements and each slab's far face, which DFT holds as they are. r²SCAN+rVV10 in our DFT code (PAW, 480 eV, dipole correction) relaxed up to 6 Å on each side of the interface, and the same atoms of each slab alone, for up to three pairs of endings. The values are those of the pair with the highest work of separation less the cost of its two cuts, which is the potential's less what the bare slabs gain in DFT. Band edges are those of the unstrained bulk crystals in HSE06, plus any spin–orbit shift from r²SCAN in VASP, lined up by the atoms' potentials in each slab's middle, and followed to the interface along any field there.", "check_against_measurements": {"summary": "The valence offsets were compared with published measurements on 103 pairs, whatever face was measured, and the conduction offsets on 40, many of them derived from measured gaps. They were 0.91 and 0.93 eV off (root mean square). Half of the valence offsets were within 0.38 eV, but 19 missed by over 1 eV, and the worst by 3.9 eV. Sorted afterwards, those with a face that is said to be made neutral by a partly filled plane, or with a warning of a field, did no better than predicting no change, and those with a gap of over 6 eV were about 1.2 eV off. The work and the dipole are unchecked. About a fifth of the library was added after this comparison: most of its magnets, ordered alloys and semimetals, every crystal of over 24 atoms, and those with Pr, Nd or a noble gas.", "properties": {"valence offset": {"bar": "missed, with a mean error in a change of 0.92 eV, against a bar of 0.35 and 1.76 for predicting no change", "least_change_taken_as_resolved": "0.95 eV"}, "conduction offset": {"bar": "missed, with a mean error in a change of 0.70 eV, against a bar of 0.35 and 1.42 for predicting no change", "least_change_taken_as_resolved": "0.95 eV"}}}, "known_limit": "Our DFT code often warns that a k-mesh, which is shifted off Γ, lacks the crystal's symmetry. For 107 bulk crystals with that warning, the HSE06 gaps were within 0.1 eV of VASP's. Its effect on the slabs is untested.", "warnings": ["Nothing tests how far the two crystals would react in time, or whether this interface could be grown. Other faces, endings or oxygen contents can give very different values."], "substrate": {"formula": "ZnSnAs2", "space_group": "I-42d", "lattice_lengths_A": [5.851, 5.851, 11.709], "face": "(110)", "cells_in_the_ending": 1, "outer_planes_before_relaxing": "ZnSnAs₂, ZnSnAs₂ at 2.2 Å", "on_the_relaxed_bare_face": "each element's outermost atom lies at a depth of 0.0 Å for As, 0.7 Å for Sn and 0.8 Å for Zn", "hse06_gap_eV": 0.64, "r2scan_rvv10_gap_without_spin_orbit_coupling_eV": 0.35, "spin_orbit_coupling_included": true, "bare_ionisation_energy_eV": 5.12, "bare_electron_affinity_eV": 4.48}, "film": {"formula": "MoS2", "space_group": "R3m", "lattice_lengths_A": [3.178, 3.178, 18.608], "face": "(0001)", "cells_in_the_ending": 1, "outer_planes_before_relaxing": "S, Mo at 1.6 Å", "on_the_relaxed_bare_face": "each element's outermost atom lies at a depth of 0.0 Å for S and 1.6 Å for Mo", "note": "The lattice lengths are the unstrained crystal's, and the bare levels the strained film's.", "hse06_gap_eV": 1.41, "r2scan_rvv10_gap_without_spin_orbit_coupling_eV": 1.02, "spin_orbit_coupling_included": true, "bare_ionisation_energy_eV": 5.75, "bare_electron_affinity_eV": 4.34}, "fit": "11 cells of MoS₂(0001) on 2 of ZnSnAs₂(110), with [41-50] along [1-10], in 96.9 Å² and 220 atoms; the film is strained by +3.7% and −2.8% in the plane and +0.3% along its normal", "values": {"valence_offset_eV": -0.5, "conduction_offset_eV": 0.27, "work_of_separation_J_per_m2": 0.26, "shortest_distance_across_A": 3.21, "interface_dipole_eV": 0.13, "alignment": "straddling (type I), with the lower conduction edge in ZnSnAs₂ and the higher valence edge in ZnSnAs₂"}, "standard_errors": {}, "definitions": {"valence_offset_eV": "The film's valence edge less the substrate's.", "conduction_offset_eV": "The film's conduction edge less the substrate's.", "work_of_separation_J_per_m2": "The energy to part the interface into two relaxed slabs, with the film still strained.", "shortest_distance_across_A": "The shortest distance between an atom of the substrate and one of the film.", "interface_dipole_eV": "How far joining raises the film's levels against the substrate's, from where a common vacuum level puts them."}, "search": ["the learned potential PET-MAD, with D3's dispersion, relaxed 32 placings, and has a work of separation of 0.26 J/m² for this one", "ZnSnAs₂ ends, before relaxing and in one cell of its face, in ZnSnAs₂, ZnSnAs₂ at 2.2 Å", "MoS₂ ends, before relaxing and in one cell of its face, in S, Mo at 1.6 Å"], "other_endings": [], "bonding": "shortest distance across 3.21 Å (S–As, the film's atom first); contacts within 1.17 times their covalent radii and 0.7 Å of both atoms' shortest: none", "structure": {"cell_A": [[4.775, 6.757, 0.0], [-9.562, 6.757, 0.0], [0.0, 0.0, 60.48]], "symbols": "As Zn Sn As As Zn Sn As As Zn Sn As As Zn Sn As As Zn Sn As As Zn Sn As As Zn Sn As As Zn Sn As As Zn Sn As As Zn Sn As As Zn Sn As As Zn Sn As As Zn Sn As As Zn Sn As As Zn Sn As As Zn Sn As As Zn Sn As As Zn Sn As As Zn Sn As As Zn Sn As As Zn Sn As As Zn Sn As S Mo S S Mo S S Mo S S Mo S S Mo S S Mo S S Mo S S Mo S S Mo S S Mo S S Mo S S Mo S S Mo S S Mo S S Mo S S Mo S S Mo S S Mo S S Mo S S Mo S S Mo S S Mo S S Mo S S Mo S S Mo S S Mo S S Mo S S Mo S S Mo S S Mo S S Mo S S Mo S S Mo S S Mo S S Mo S S Mo S S Mo S S Mo S S Mo S S Mo S S Mo S S Mo S S Mo S S Mo S", "substrate_atoms": 88, "positions_from_the_learned_potential_A": [[-4.71, 10.83, 7.37], [-6.89, 9.85, 8.03], [-9.19, 6.59, 8.0], [-6.96, 7.55, 7.31], [1.25, 4.32, 9.55], [-6.06, 6.8, 9.5], [-3.58, 10.11, 9.62], [-3.69, 7.49, 9.76], [-7.22, 7.52, 11.58], [-4.78, 13.5, 11.72], [-7.17, 10.14, 11.71], [-4.71, 11.05, 11.81], [-3.53, 7.68, 13.67], [-1.2, 3.38, 13.77], [-5.98, 6.76, 13.77], [1.14, 4.14, 13.87], [-4.84, 10.9, 15.74], [2.39, 3.38, 15.84], [-0.0, 0.0, 15.84], [-7.12, 7.68, 15.94], [1.25, 4.3, 17.81], [-5.98, 6.76, 17.91], [-1.2, 3.38, 17.91], [-3.65, 7.52, 18.0], [-7.23, 7.52, 19.88], [-0.0, 0.0, 19.97], [2.39, 3.38, 19.97], [-4.73, 11.06, 20.07], [-3.53, 7.68, 21.95], [-3.59, 10.14, 22.04], [-5.98, 6.76, 22.04], [1.14, 4.14, 22.14], [-4.85, 10.9, 23.98], [2.39, 3.39, 24.11], [4.76, 6.76, 24.12], [-7.12, 7.68, 24.22], [1.27, 4.33, 26.11], [1.11, 6.8, 26.32], [-1.17, 3.38, 26.22], [-3.69, 7.53, 26.24], [-7.08, 7.36, 28.46], [-9.25, 6.54, 27.81], [-6.9, 9.82, 27.92], [-4.59, 10.9, 28.45], [-2.31, 4.08, 7.37], [0.28, 9.85, 8.03], [-2.02, 6.59, 8.0], [0.21, 7.55, 7.31], [-5.92, 4.32, 9.55], [1.11, 6.8, 9.5], [-1.18, 3.35, 9.62], [3.48, 7.49, 9.76], [-0.05, 7.52, 11.58], [-2.39, 6.75, 11.72], [-4.77, 3.39, 11.71], [-2.32, 4.29, 11.81], [-1.14, 0.92, 13.67], [-3.59, 10.14, 13.77], [1.19, 6.76, 13.77], [-1.26, 10.9, 13.87], [-2.45, 4.14, 15.74], [-4.78, 3.38, 15.84], [-2.39, 6.76, 15.84], [0.05, 7.68, 15.94], [-5.92, 4.3, 17.81], [1.19, 6.76, 17.91], [-3.59, 10.14, 17.91], [3.52, 7.52, 18.0], [-0.06, 7.52, 19.88], [-2.39, 6.76, 19.97], [-4.78, 3.38, 19.97], [-2.34, 4.3, 20.07], [-1.14, 0.92, 21.95], [-1.2, 3.38, 22.04], [1.19, 6.76, 22.04], [-1.26, 10.9, 22.14], [-2.42, 4.12, 24.01], [-4.76, 3.37, 24.09], [-2.39, 6.74, 24.1], [0.06, 7.66, 24.23], [-5.93, 4.35, 26.04], [-6.06, 6.81, 26.28], [-3.58, 10.14, 26.16], [3.49, 7.51, 26.28], [0.08, 7.44, 28.47], [-2.08, 6.62, 27.79], [0.24, 9.88, 27.84], [-2.26, 4.24, 28.45], [-1.5, 2.84, 53.17], [-0.19, 4.09, 51.61], [-1.5, 2.84, 50.06], [-3.2, 3.52, 47.03], [-1.89, 4.77, 45.48], [-3.2, 3.52, 43.93], [-1.89, 4.75, 40.81], [-1.45, 2.92, 39.26], [-1.89, 4.75, 37.71], [-1.42, 2.98, 34.68], [-0.1, 4.22, 33.13], [-1.41, 2.96, 31.59], [1.54, 3.46, 53.17], [2.85, 4.7, 51.61], [1.54, 3.46, 50.06], [-0.16, 4.14, 47.03], [1.15, 5.38, 45.48], [-0.16, 4.14, 43.93], [1.15, 5.37, 40.81], [1.59, 3.54, 39.26], [1.15, 5.36, 37.71], [1.62, 3.59, 34.68], [2.93, 4.84, 33.14], [1.63, 3.59, 31.57], [2.41, 6.53, 53.17], [-1.05, 1.01, 51.61], [2.41, 6.53, 50.06], [0.71, 7.21, 47.03], [2.02, 8.45, 45.48], [0.71, 7.21, 43.93], [2.01, 8.44, 40.81], [2.46, 6.61, 39.26], [2.01, 8.44, 37.71], [2.48, 6.66, 34.69], [-0.97, 1.14, 33.14], [2.5, 6.66, 31.57], [-5.84, 7.76, 53.17], [-4.53, 9.0, 51.61], [-5.84, 7.76, 50.06], [-7.54, 8.44, 47.03], [-6.23, 9.68, 45.48], [-7.54, 8.44, 43.93], [-6.24, 9.67, 40.81], [-5.8, 7.84, 39.26], [-6.24, 9.66, 37.71], [-5.76, 7.89, 34.68], [-4.45, 9.14, 33.13], [-5.75, 7.9, 31.58], [-4.98, 10.83, 53.17], [-3.67, 12.07, 51.61], [-4.98, 10.83, 50.06], [2.89, 4.75, 47.03], [4.2, 6.0, 45.48], [2.88, 4.75, 43.93], [4.19, 5.98, 40.81], [-4.93, 10.91, 39.26], [4.19, 5.98, 37.71], [-4.9, 10.97, 34.69], [-3.58, 12.21, 33.13], [-4.91, 10.97, 31.61], [-8.89, 7.14, 53.17], [-7.58, 8.39, 51.61], [-8.89, 7.14, 50.06], [-1.02, 1.07, 47.03], [0.29, 2.31, 45.48], [-1.02, 1.06, 43.93], [0.28, 2.3, 40.81], [-8.84, 7.22, 39.26], [0.28, 2.29, 37.71], [-8.8, 7.28, 34.68], [-7.49, 8.52, 33.12], [-8.81, 7.27, 31.58], [-3.67, 5.3, 53.17], [-2.36, 6.54, 51.61], [-3.67, 5.3, 50.06], [-5.37, 5.98, 47.03], [-4.06, 7.22, 45.48], [-5.37, 5.98, 43.93], [-4.07, 7.21, 40.81], [-3.62, 5.38, 39.26], [-4.07, 7.21, 37.71], [-3.59, 5.44, 34.67], [-2.28, 6.68, 33.12], [-3.59, 5.44, 31.56], [-2.8, 8.37, 53.17], [-1.49, 9.62, 51.61], [-2.8, 8.37, 50.06], [-4.5, 9.05, 47.03], [-3.19, 10.3, 45.48], [-4.5, 9.05, 43.93], [-3.2, 10.28, 40.81], [-2.76, 8.45, 39.26], [-3.2, 10.28, 37.71], [-2.71, 8.5, 34.67], [-1.41, 9.75, 33.12], [-2.72, 8.51, 31.56], [-1.94, 11.44, 53.17], [-5.4, 5.93, 51.61], [-1.94, 11.44, 50.06], [-3.64, 12.12, 47.03], [-7.1, 6.61, 45.48], [-3.64, 12.12, 43.93], [-7.11, 6.6, 40.81], [-6.67, 4.77, 39.26], [-7.11, 6.59, 37.71], [-6.62, 4.82, 34.67], [-5.32, 6.07, 33.12], [-6.63, 4.83, 31.56], [-0.63, 5.91, 53.17], [0.68, 7.16, 51.61], [-0.63, 5.91, 50.06], [-2.33, 6.6, 47.03], [-1.02, 7.84, 45.48], [-2.33, 6.59, 43.93], [-1.03, 7.82, 40.81], [-0.58, 6.0, 39.26], [-1.03, 7.82, 37.71], [-0.55, 6.05, 34.67], [0.76, 7.29, 33.12], [-0.55, 6.03, 31.57], [0.24, 8.99, 53.17], [-3.23, 3.47, 51.61], [0.24, 8.98, 50.06], [-1.46, 9.67, 47.03], [-4.93, 4.15, 45.48], [-1.46, 9.66, 43.93], [-4.93, 4.14, 40.81], [0.28, 9.07, 39.26], [-4.94, 4.14, 37.71], [0.32, 9.12, 34.67], [-3.14, 3.61, 33.12], [0.33, 9.13, 31.57]], "relaxed_positions_A": [[-4.71, 10.83, 7.37], [-6.89, 9.85, 8.03], [-9.19, 6.59, 8.0], [-6.96, 7.55, 7.31], [1.25, 4.32, 9.55], [-6.06, 6.8, 9.5], [-3.58, 10.11, 9.62], [-3.69, 7.49, 9.76], [-7.22, 7.52, 11.58], [-4.78, 13.5, 11.72], [-7.17, 10.14, 11.71], [-4.71, 11.05, 11.81], [-3.53, 7.68, 13.67], [-1.2, 3.38, 13.77], [-5.98, 6.76, 13.77], [1.14, 4.14, 13.87], [-4.84, 10.9, 15.74], [2.39, 3.38, 15.84], [0.0, 0.0, 15.84], [-7.12, 7.68, 15.94], [1.25, 4.3, 17.81], [-5.98, 6.76, 17.91], [-1.2, 3.38, 17.91], [-3.65, 7.52, 18.0], [-7.23, 7.52, 19.88], [0.0, 0.0, 19.97], [2.39, 3.38, 19.97], [-4.73, 11.06, 20.07], [-3.53, 7.68, 21.95], [-3.59, 10.14, 22.04], [-5.98, 6.76, 22.04], [1.14, 4.14, 22.14], [-4.85, 10.9, 23.99], [2.38, 3.38, 24.11], [4.76, 6.75, 24.11], [-7.13, 7.68, 24.22], [1.26, 4.34, 26.12], [1.1, 6.82, 26.31], [-1.17, 3.36, 26.22], [-3.68, 7.51, 26.24], [-7.07, 7.35, 28.48], [-9.22, 6.53, 27.78], [-6.89, 9.8, 27.86], [-4.59, 10.91, 28.43], [-2.31, 4.08, 7.37], [0.28, 9.85, 8.03], [-2.02, 6.59, 8.0], [0.21, 7.55, 7.31], [-5.92, 4.32, 9.55], [1.11, 6.8, 9.5], [-1.18, 3.35, 9.62], [3.48, 7.49, 9.76], [-0.05, 7.52, 11.58], [-2.39, 6.75, 11.72], [-4.77, 3.39, 11.71], [-2.32, 4.29, 11.81], [-1.14, 0.92, 13.67], [-3.59, 10.14, 13.77], [1.19, 6.76, 13.77], [-1.26, 10.9, 13.87], [-2.45, 4.14, 15.74], [-4.78, 3.38, 15.84], [-2.39, 6.76, 15.84], [0.05, 7.68, 15.94], [-5.92, 4.3, 17.81], [1.19, 6.76, 17.91], [-3.59, 10.14, 17.91], [3.52, 7.52, 18.0], [-0.06, 7.52, 19.88], [-2.39, 6.76, 19.97], [-4.78, 3.38, 19.97], [-2.34, 4.3, 20.07], [-1.14, 0.92, 21.95], [-1.2, 3.38, 22.04], [1.19, 6.76, 22.04], [-1.26, 10.9, 22.14], [-2.42, 4.12, 24.02], [-4.76, 3.37, 24.09], [-2.4, 6.73, 24.09], [0.05, 7.66, 24.23], [-5.93, 4.37, 26.06], [-6.06, 6.84, 26.28], [-3.58, 10.12, 26.15], [3.48, 7.49, 26.28], [0.09, 7.42, 28.49], [-2.05, 6.6, 27.77], [0.26, 9.85, 27.81], [-2.26, 4.24, 28.44], [-1.48, 2.82, 53.22], [-0.17, 4.06, 51.67], [-1.48, 2.82, 50.12], [-3.18, 3.5, 47.09], [-1.87, 4.75, 45.54], [-3.18, 3.5, 43.99], [-1.88, 4.73, 40.87], [-1.44, 2.9, 39.32], [-1.88, 4.73, 37.77], [-1.41, 2.98, 34.69], [-0.1, 4.22, 33.13], [-1.41, 2.97, 31.59], [1.56, 3.44, 53.22], [2.87, 4.68, 51.67], [1.56, 3.43, 50.12], [-0.14, 4.12, 47.09], [1.17, 5.36, 45.54], [-0.14, 4.11, 43.99], [1.16, 5.35, 40.87], [1.6, 3.52, 39.32], [1.16, 5.34, 37.77], [1.63, 3.59, 34.68], [2.94, 4.84, 33.15], [1.63, 3.59, 31.58], [2.43, 6.51, 53.22], [-1.04, 0.99, 51.67], [2.43, 6.51, 50.12], [0.73, 7.19, 47.09], [2.04, 8.43, 45.54], [0.73, 7.19, 43.99], [2.03, 8.42, 40.87], [2.47, 6.59, 39.32], [2.03, 8.41, 37.77], [2.48, 6.67, 34.69], [-0.97, 1.15, 33.15], [2.5, 6.66, 31.58], [-5.83, 7.74, 53.22], [-4.52, 8.98, 51.67], [-5.83, 7.73, 50.12], [-7.53, 8.42, 47.09], [-6.22, 9.66, 45.54], [-7.53, 8.41, 43.99], [-6.23, 9.65, 40.87], [-5.78, 7.82, 39.32], [-6.23, 9.64, 37.77], [-5.76, 7.89, 34.69], [-4.45, 9.14, 33.15], [-5.75, 7.9, 31.59], [-4.96, 10.81, 53.22], [-3.65, 12.05, 51.67], [-4.96, 10.81, 50.12], [2.9, 4.73, 47.09], [4.21, 5.97, 45.54], [2.9, 4.73, 43.99], [4.2, 5.96, 40.87], [-4.92, 10.89, 39.32], [4.2, 5.96, 37.77], [-4.89, 10.97, 34.7], [-3.58, 12.21, 33.14], [-4.9, 10.97, 31.62], [-8.87, 7.12, 53.22], [-7.56, 8.36, 51.67], [-8.87, 7.12, 50.12], [-1.01, 1.05, 47.09], [0.3, 2.29, 45.54], [-1.01, 1.04, 43.99], [0.29, 2.27, 40.87], [-8.82, 7.2, 39.32], [0.29, 2.27, 37.77], [-8.8, 7.28, 34.69], [-7.49, 8.52, 33.13], [-8.81, 7.28, 31.59], [-3.66, 5.28, 53.22], [-2.35, 6.52, 51.67], [-3.66, 5.28, 50.12], [-5.36, 5.96, 47.09], [-4.05, 7.2, 45.54], [-5.36, 5.96, 43.99], [-4.05, 7.19, 40.87], [-3.61, 5.36, 39.32], [-4.05, 7.19, 37.77], [-3.58, 5.44, 34.68], [-2.27, 6.68, 33.13], [-3.59, 5.44, 31.58], [-2.79, 8.35, 53.22], [-1.48, 9.59, 51.67], [-2.79, 8.35, 50.12], [-4.49, 9.03, 47.09], [-3.18, 10.27, 45.54], [-4.49, 9.03, 43.99], [-3.19, 10.26, 40.87], [-2.74, 8.43, 39.32], [-3.19, 10.26, 37.77], [-2.71, 8.51, 34.68], [-1.41, 9.76, 33.13], [-2.72, 8.51, 31.58], [-1.92, 11.42, 53.22], [-5.39, 5.91, 51.67], [-1.92, 11.42, 50.12], [-3.62, 12.1, 47.09], [-7.09, 6.59, 45.54], [-3.62, 12.1, 43.99], [-7.09, 6.57, 40.87], [-6.65, 4.75, 39.32], [-7.09, 6.57, 37.77], [-6.62, 4.82, 34.68], [-5.32, 6.07, 33.13], [-6.63, 4.83, 31.57], [-0.62, 5.89, 53.22], [0.69, 7.14, 51.67], [-0.62, 5.89, 50.12], [-2.31, 6.57, 47.09], [-1.0, 7.82, 45.54], [-2.32, 6.57, 43.99], [-1.01, 7.8, 40.87], [-0.57, 5.97, 39.32], [-1.01, 7.8, 37.77], [-0.55, 6.05, 34.67], [0.76, 7.3, 33.12], [-0.55, 6.04, 31.58], [0.25, 8.96, 53.22], [-3.21, 3.45, 51.67], [0.25, 8.96, 50.12], [-1.45, 9.65, 47.09], [-4.91, 4.13, 45.54], [-1.45, 9.64, 43.99], [-4.92, 4.12, 40.87], [0.3, 9.05, 39.32], [-4.92, 4.11, 37.77], [0.32, 9.12, 34.67], [-3.14, 3.61, 33.13], [0.33, 9.13, 31.58]], "largest_force_eV_per_A": 0.035}, "run_times": ["structure search with the learned potential PET-MAD and D3 (220 atoms): 309 s on 16 vCPUs (AMD EPYC).", "r²SCAN+rVV10 potentials and edges of a bulk crystal in our DFT code, 2 runs (3 to 8 atoms): 6 to 9 s each on 16 vCPUs (AMD EPYC).", "HSE06 band edges of a bulk crystal in our DFT code, 2 runs (3 to 8 atoms): 9 to 17 s each on 16 vCPUs (AMD EPYC).", "r²SCAN+rVV10 relaxation of a slab in our DFT code, 3 runs (88 to 220 atoms): 76 to 357 s each on 16 vCPUs (AMD EPYC).", "r²SCAN+rVV10 single point of a slab in our DFT code (220 atoms): 213 s on 60 vCPUs (Intel Xeon).", "r²SCAN+rVV10 single point of a slab in our DFT code, 2 runs (88 to 132 atoms): 79 to 82 s each on 16 vCPUs (AMD EPYC)."]}